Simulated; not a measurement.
{"property": "nucleation of a metal on a surface: a small cluster, flat against heaped", "metal": "Al", "atoms": 6, "substrate": "bare tetragonal W₂N(001), of the β-Mo₂N type", "series": ["Al clusters on bare tetragonal W₂N(001), of the β-Mo₂N type, by the number of atoms", "Clusters of 6 atoms on bare tetragonal W₂N(001), of the β-Mo₂N type, by the metal", "Clusters of 6 Al atoms, by the substrate"], "slab": "The slab was cut from the bulk crystal, with 4 atomic layers. The lowest 2 are held at the bulk's places. Its cell has 96 atoms. This ordered crystal is a model of the cubic phase, whose N atoms are disordered. So a structure in which the slab's atoms have moved far can count some of that gain as binding.", "method": "Plane-wave PAW DFT, with a dipole correction, a 3×3 k-mesh and 0.15 eV of Gaussian smearing, from which the energies are extrapolated to none. PBEsol (cutoff 510 eV) chose the structures. r²SCAN+rVV10 (510 eV) and RPBE (510 eV) relaxed those again wherever they give a value, with no wider search. All are on r²SCAN+rVV10's lattice. In the DFT code each final energy had a search for lower electronic states with collinear spins, which doesn't try every magnetic order. There is no spin–orbit, zero-point or thermal term, and no vibrations were calculated. The free atom is in each method's lowest state, which needn't be the real atom's.", "search": "The learned potentials PET-MAD-S v1.6.0 and PET-OMat-S v1.0.0 (with D3) and a third one relaxed 490 random, grown and altered starts, and any that split or came within 4.3 Å of its periodic image was dropped. PBEsol at 450 eV on a 2×2 k-mesh shifted off Γ began to relax 24 of their low structures, and went on with 5, of which 3 had the full settings. A potential also chose some of the relaxations' steps, but every structure here ends on DFT's own forces (at most 0.06 eV/Å, or 0.08 in the other relaxed methods).", "definitions": "A cluster is heaped if an atom sits on top of others, or stands over 1.2 Å above one and clearly further from the slab, so an upright one counts. Any other is called flat, and can be tilted, puckered or even three-dimensional. Either may be a saddle. One under which a bond of the slab has parted counts apart, as reacted. Reactions, alloying and defects weren't searched for. But for their difference, the energies are of the lower of flat and heaped, and a positive binding is a gain.", "known_errors": "This method missed our own marks against measurements. In r²SCAN+rVV10, dimers' binding on metals had a median error of 47% (0.09 eV; always guessing the measured median gives 34%), too strong in 6 of 14, with the right sign in 10 of 11 changes over 0.1 eV. Lone atoms' binding, nearly all on metals, had a median error of 26% (0.53 eV; always guessing the measured median gives 15%), too strong in 21 of 26, with the right sign in 48 of 62 changes over 0.1 eV. Whether the flat cluster of six is the lower gave the observed wetting in 50 of 59 pairs, and wrongly said 'wets' in 9 and 'does not wet' in 0, while guessing that metals alone are wetted gets 50. No nitride, silica or passivated face was among these. A search of twice the effort from another seed, on 25 random pairs of this sort, ended over 0.1 eV lower for 8 of 129 structures and as much higher for 1 (by at most 1.2 eV, or 11% of that one's binding against free atoms). It found 6 forms that the first hadn't, and missed 3. With a denser mesh (and a metal one layer thicker) or a wider sheet, the binding per atom of 12 clusters of four against free atoms moved by at most 0.09 eV (2%). Heaped less flat moved by at most 0.11 eV (10% of its mean size), but for one case whose new search missed the lowest heap, by 2.0 eV.", "doubts": ["Some of these results are doubtful; see the notes after them."], "energies_eV": {"heaped less flat, for the whole cluster (positive if flat is lower)": {"PBEsol": 0.83, "r²SCAN+rVV10": 0.9, "RPBE": 0.35}, "binding per atom, against lone adatoms": {"PBEsol": -0.01, "r²SCAN+rVV10": 0.02, "RPBE": -0.01}, "binding of the last atom, against a lone adatom": {"PBEsol": -0.34, "r²SCAN+rVV10": -0.28, "RPBE": -0.32}, "energy per atom over the bulk metal": {"PBEsol": -0.69, "r²SCAN+rVV10": -0.79, "RPBE": -0.46}, "binding per atom, against free atoms": {"PBEsol": 4.5, "r²SCAN+rVV10": 4.53, "RPBE": 3.62}, "binding against two clusters, of 4 and 2 atoms": {"PBEsol": 0.04, "r²SCAN+rVV10": -0.04, "RPBE": -0.05}, "binding against two clusters, of 3 and 3 atoms": {"PBEsol": -0.19, "r²SCAN+rVV10": -0.31, "RPBE": -0.29}}, "agreement_on_the_sign": {"heaped less flat, for the whole cluster (positive if flat is lower)": "all 3 methods agree", "binding per atom, against lone adatoms": "too close to tell, as a value is within 0.04 eV of zero"}, "structures_in_PBEsol": {"surface_cell_ang": [[12.1, 0.0], [0.0, 12.1]], "flat": {"shape": "planar", "raised_atoms": 0, "distances_between_neighbours_ang": [2.94, 2.94, 2.95, 2.95, 2.96, 2.96], "each_atom's_nearest_in_the_slab_ang": ["N 1.94", "W 2.63, W 2.64, W 2.67, W 2.79", "W 2.63, W 2.64, W 2.67, W 2.79", "N 1.97", "W 2.64, W 2.66, W 2.68, W 2.75", "W 2.64, W 2.66, W 2.68, W 2.75"], "heights_over_the_clean_slab's_highest_atom_but_H_ang": [1.51, 1.33, 1.33, 1.54, 1.37, 1.37], "largest_move_of_a_slab_atom_but_H_ang": 0.43, "bader_charge_e": 4.52, "atoms'_Hirshfeld_moments_muB": [0.0, 0.0, 0.0, 0.0, 0.0, 0.0], "moment_of_the_cell_muB": 0.0, "work_function_eV": 3.97, "binding_within_the_cluster_lifted_off_and_frozen_eV": 9.62, "binding_of_that_frozen_cluster_to_the_slab_eV": 17.4, "distance_to_its_periodic_image_ang": 6.2, "atoms_from_its_middle_ang": ["Al 0.52 -0.52 0.10", "Al 0.40 2.41 -0.08", "Al -2.42 -0.40 -0.08", "Al -2.54 2.54 0.13", "Al 0.57 -3.46 -0.04", "Al 3.46 -0.57 -0.04"], "nearest_slab_atoms_ang": ["N 0.53 -0.53 -1.84", "N -2.53 2.53 -1.83", "W -4.09 0.91 -1.62", "W -0.91 4.09 -1.62", "W 4.99 -2.00 -1.64", "W 2.00 -4.99 -1.64", "W -1.18 -2.19 -1.58", "W 2.19 1.18 -1.58", "W -0.98 0.98 -1.85", "W 2.03 -2.03 -1.77", "W -0.95 -5.04 -1.69", "W 5.04 0.95 -1.69", "W 2.01 4.03 -1.69", "W -4.03 -2.01 -1.69", "W -4.01 4.01 -1.77", "W 0.59 2.60 -3.43", "W -2.60 -0.59 -3.43", "N 0.57 -6.52 -1.43", "N 6.52 -0.57 -1.43"]}, "heaped": {"shape": "three-dimensional", "raised_atoms": 1, "distances_between_neighbours_ang": [2.56, 2.56, 2.66, 2.9, 2.9, 2.98, 2.98], "each_atom's_nearest_in_the_slab_ang": ["N 1.98", "W 2.72, W 2.75, W 2.75, W 2.90", "W 2.63, W 2.64, W 2.69, W 2.74", "W 2.72, W 2.75, W 2.75, W 2.90", "W 2.63, W 2.64, W 2.69, W 2.74", "W 3.20"], "heights_over_the_clean_slab's_highest_atom_but_H_ang": [1.56, 1.53, 1.35, 1.53, 1.35, 2.99], "largest_move_of_a_slab_atom_but_H_ang": 0.41, "bader_charge_e": 3.58, "atoms'_Hirshfeld_moments_muB": [0.0, 0.0, 0.0, 0.0, 0.0, 0.0], "moment_of_the_cell_muB": 0.0, "work_function_eV": 4.34, "binding_within_the_cluster_lifted_off_and_frozen_eV": 10.36, "binding_of_that_frozen_cluster_to_the_slab_eV": 15.82, "distance_to_its_periodic_image_ang": 6.2, "atoms_from_its_middle_ang": ["Al -0.30 -0.30 -0.15", "Al -0.30 2.68 -0.19", "Al -0.18 -3.19 -0.37", "Al 2.68 -0.30 -0.19", "Al -3.19 -0.18 -0.37", "Al 1.29 1.29 1.27"], "nearest_slab_atoms_ang": ["N -0.20 -0.20 -2.12", "W 1.27 -4.71 -1.96", "W -4.71 1.27 -1.96", "W -1.93 -1.93 -1.90", "W 1.28 -1.72 -2.08", "W -1.72 1.28 -2.08", "W -1.69 4.21 -1.95", "W 4.21 -1.69 -1.95", "W -1.69 -4.79 -2.01", "W -4.79 -1.69 -2.01", "W 1.44 1.44 -1.92", "W 4.31 1.25 -2.02", "W 1.25 4.31 -2.02", "W -0.29 -3.31 -3.73", "W -3.31 -0.29 -3.73", "N -3.34 2.89 -1.82", "N 2.89 -3.34 -1.82"]}}, "lone_adatom": {"binding_against_the_free_atom_eV": {"PBEsol": 4.51, "r²SCAN+rVV10": 4.51, "RPBE": 3.63}, "in_PBEsol": {"each_atom's_nearest_in_the_slab_ang": ["W 2.65, W 2.65, W 2.69, W 2.69"], "heights_over_the_clean_slab's_highest_atom_but_H_ang": [1.36], "largest_move_of_a_slab_atom_but_H_ang": 0.09, "bader_charge_e": 0.77, "atoms'_Hirshfeld_moments_muB": [0.0], "moment_of_the_cell_muB": 0.0, "work_function_eV": 4.12}}, "free_atom's_unpaired_electrons": {"PBEsol": 1.0, "r²SCAN+rVV10": 1.0, "RPBE": 1.0}, "bulk_metal_cohesive_energy_eV": {"PBEsol": 3.81, "r²SCAN+rVV10": 3.74, "RPBE": 3.16}, "clean_slab_in_PBEsol": {"work_function_eV": 4.0}, "other_runs": "Those of the lone adatom, the clean slab and the other references are in this pair's record of two atoms, and each smaller cluster's in its own.", "notes_on_the_results": {"doubts": ["The program questioned the state or energy of the flat cluster of 5 in r²SCAN+rVV10 (unconfirmed_state), the heaped cluster of 5 in r²SCAN+rVV10 (unconfirmed_state), the flat cluster in r²SCAN+rVV10 (unconfirmed_state) and the heaped cluster in r²SCAN+rVV10 (unconfirmed_state).", "The clean slab is magnetic in r²SCAN+rVV10, which may be an artefact, and the energies there include whatever of that magnetism the metal quenches."]}, "run_times": ["relaxations with a learned potential, and not DFT, 5 runs (102 atoms): 1 to 23 s each on one shared H100.", "search for a cluster's structures on the learned potential PET-MAD-S v1.6.0 (102 atoms): 768 s on 8 vCPUs (AMD EPYC).", "search for a cluster's structures on the learned potential PET-OMat-S v1.0.0 (102 atoms): 554 s on 8 vCPUs (AMD EPYC).", "PBEsol points of a first look at a cluster, in the DFT code, 9 runs (102 atoms): 65 to 229 s each on 8 vCPUs (AMD EPYC, Intel Xeon).", "PBEsol points of a first look at a cluster (first steps chosen on PET-MAD-S v1.6.0, corrected to them), in the DFT code, 8 runs (102 atoms): 85 to 317 s each on 8 vCPUs (AMD EPYC, AMD EPYC 9755, Intel Xeon).", "PBEsol points of a first look at a cluster (first steps chosen on PET-OMat-S v1.0.0, corrected to them), in the DFT code, 7 runs (102 atoms): 78 to 239 s each on 8 vCPUs (AMD EPYC, Intel Xeon).", "PBEsol points that relax a cluster (first steps chosen on PET-MAD-S v1.6.0, corrected to them), in the DFT code, 2 runs (102 atoms): 167 to 220 s each on 8 vCPUs (AMD EPYC 9755, Intel Xeon).", "PBEsol points that relax a cluster (first steps chosen on PET-OMat-S v1.0.0, corrected to them), in the DFT code, 3 runs (102 atoms): 83 to 147 s each on 8 vCPUs (AMD EPYC, Intel Xeon).", "PBEsol points that relax a cluster, with the search for lower states (first steps chosen on PET-MAD-S v1.6.0, corrected to them), in the DFT code, 2 runs (102 atoms): 375 to 527 s each on 32 vCPUs (Intel Xeon).", "PBEsol points that relax a cluster, with the search for lower states (first steps chosen on PET-OMat-S v1.0.0, corrected to them), in the DFT code (102 atoms): 548 s on 32 vCPUs (AMD EPYC 9755).", "r²SCAN+rVV10 points that relax a cluster, with the search for lower states (first steps chosen on PET-MAD-S v1.6.0, corrected to them), in the DFT code, 2 runs (102 atoms): 3,495 to 3,559 s each on 32 vCPUs (Intel Xeon).", "RPBE points that relax a cluster, with the search for lower states (first steps chosen on PET-MAD-S v1.6.0, corrected to them), in the DFT code, 2 runs (102 atoms): 757 to 830 s each on 32 vCPUs (AMD EPYC 9755, Intel Xeon).", "PBEsol single points of a cluster lifted off its slab, with the search for lower states, in the DFT code, 2 runs (6 atoms): 53 to 136 s each on 8 vCPUs (AMD EPYC 9755)."]}